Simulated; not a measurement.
{"formula": "V3NiP4", "space_group": "Pm", "property": "orbital make-up of the electronic states", "method": {"name": "r²SCAN, with Löwdin's projections of the states", "program": "our DFT code", "known_error": "In our tests on 61 crystals, our DFT code and VASP agreed within 0.05 eV on a centre and 1 point on a share nine times in ten, but another choice of orbitals often changes a share by 10 to 60% of itself, and typically moves a centre by 0.1 eV, or by 0.3 for an early metal's d and 0.7 for a metal's p."}, "notes": ["Our DFT code projects the states on free atoms' orbitals, made orthogonal by Löwdin's method, and our own script averages over energy, so counts and shares are approximate.", "A shell's centre is the mean energy of the middle 80% of its filled states, over all its element's atoms, and its marks are the means around their 10% and 90% points. Its count includes its share of the bonds, so a formally empty shell has one too.", "Energies are from the Fermi level, and states are counted down to −12 eV, or −17 for V 3d and P 3p. A shell may have gaps between its marks, so its centre is a mean and needn't be a level. Weight in a distant band can pull a mark far out, and the centre too.", "Densities of states are of both spins, and are converged to about 5%, except beside narrow peaks and in dips. Those at the Fermi level are averaged over about 0.1 eV, so beside a steep edge they take in its tail.", "The rest of the states lies in shells that aren't named, such as most elements' outer s, or in no orbital, as between the atoms. Most metals' empty p shells aren't projected on, so their neighbours' counts and shares take in part of that weight.", "The remaining notes are on the crystal's structure and ground state.", "r²SCAN can give a metal moments that are too large, or that the real one lacks, and can choose the wrong order."], "values": {"filled_shells": {"V 3d": {"electrons_per_atom": 4.0, "centre_eV": -2.22, "lower_mark_eV": -6.1, "upper_mark_eV": -0.4}, "Ni 3d": {"electrons_per_atom": 8.8, "centre_eV": -2.68, "lower_mark_eV": -4.5, "upper_mark_eV": -1.0}, "P 3p": {"electrons_per_atom": 3.7, "centre_eV": -4.23, "lower_mark_eV": -7.0, "upper_mark_eV": -1.8}}, "states_at_the_fermi_level_per_eV_per_atom": 0.34, "mean_states_per_eV_per_atom_in_ranges_from_the_fermi_level": {"−1.5 to 0 eV": 0.67, "−0.3 to 0 eV": 0.49, "0 to 0.3 eV": 0.49, "0 to 1.5 eV": 0.65}, "shares_at_the_fermi_level_percent": {"V 3d": 66, "Ni 3d": 15, "P 3p": 13, "the rest": 6}, "states_at_the_fermi_level_per_eV_per_atom_of_its_element": {"V 3d": 0.6, "Ni 3d": 0.41, "P 3p": 0.091}}, "structure": {"cell": {"a": 5.363, "b": 3.239, "c": 6.098, "beta": 90.35}, "sites": [["V", "1a", 0, 0, 0], ["V", "1a", 0.4953, 0, 0.0854], ["V", "1b", 0.5055, 0.5, 0.4831], ["Ni", "1b", 0.0008, 0.5, 0.5884], ["P", "1a", 0.2913, 0, 0.7057], ["P", "1a", 0.8116, 0, 0.3611], ["P", "1b", 0.1948, 0.5, 0.2212], ["P", "1b", 0.6947, 0.5, 0.8546]], "relaxed_in": "r²SCAN", "starting_structure": "a guess, made by putting other elements into another crystal's structure, and relaxing or resizing it with learned potentials"}, "ground_state": {"method": "r²SCAN", "program": "our DFT code", "energy_above_hull_meV_per_atom": 64, "magnetic_order": "ferrimagnetic"}, "notes_on_the_results": {"notes": ["Within 1.5 eV of the Fermi level the density of states, per eV and atom and averaged over about 0.1 eV, is highest (0.93) at −1.10 eV. Within 1.5 eV of the Fermi level it is lowest (0.34) at the Fermi level."]}, "run_times": {"this_property": ["Our DFT code, r²SCAN single point with density of states (8 atoms, 462 k-points, 2,640-point k-mesh for the density of states, spin-polarised): 97 s on 16 vCPUs (AMD EPYC)."]}}